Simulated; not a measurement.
{"material": "P6₃mc CdSe(10-10) on P2₁/m V₂O₅(001)", "family": "junctions of semiconductors and insulators", "design": {"substrate": "V2O5", "film": "CdSe", "fit": 1}, "method": "One abrupt interface between two stoichiometric slabs in vacuum, at 0 K, with the film strained to the substrate. Indices are on the axes of each space group's standard setting. Each crystal was relaxed beforehand in r²SCAN+rVV10 in VASP. The learned potential PET-MAD ranked its faces and endings, and with D3 chose the arrangement, and but for magnetic metals and some other magnets set the film's thinning and inner displacements and each slab's far face, which DFT holds as they are. r²SCAN+rVV10 in our DFT code (PAW, 480 eV, dipole correction) relaxed up to 6 Å on each side of the interface, and the same atoms of each slab alone, for up to three pairs of endings. The values are those of the pair with the highest work of separation less the cost of its two cuts, which is the potential's less what the bare slabs gain in DFT. Band edges are those of the unstrained bulk crystals in HSE06, plus any spin–orbit shift from r²SCAN in VASP, lined up by the atoms' potentials in each slab's middle, and followed to the interface along any field there.", "check_against_measurements": {"summary": "The valence offsets were compared with published measurements on 103 pairs, whatever face was measured, and the conduction offsets on 40, many of them derived from measured gaps. They were 0.91 and 0.93 eV off (root mean square). Half of the valence offsets were within 0.38 eV, but 19 missed by over 1 eV, and the worst by 3.9 eV. Sorted afterwards, those with a face that is said to be made neutral by a partly filled plane, or with a warning of a field, did no better than predicting no change, and those with a gap of over 6 eV were about 1.2 eV off. The work and the dipole are unchecked. About a fifth of the library was added after this comparison: most of its magnets, ordered alloys and semimetals, every crystal of over 24 atoms, and those with Pr, Nd or a noble gas.", "properties": {"valence offset": {"bar": "missed, with a mean error in a change of 0.92 eV, against a bar of 0.35 and 1.76 for predicting no change", "least_change_taken_as_resolved": "0.95 eV"}, "conduction offset": {"bar": "missed, with a mean error in a change of 0.70 eV, against a bar of 0.35 and 1.42 for predicting no change", "least_change_taken_as_resolved": "0.95 eV"}}}, "warnings": ["Nothing tests how far the two crystals would react in time, or whether this interface could be grown. Other faces, endings or oxygen contents can give very different values."], "substrate": {"formula": "V2O5", "space_group": "P2_1/m", "lattice_lengths_A": [6.248, 3.549, 6.996], "face": "(001)", "cells_in_the_ending": 1, "outer_planes_before_relaxing": "O, VO at 1.5 Å, O₂ at 2.2 Å, V at 2.8 Å", "on_the_relaxed_bare_face": "each element's outermost atom lies at a depth of 0.0 Å for O and 1.5 Å for V", "hse06_gap_eV": 2.83, "r2scan_rvv10_gap_without_spin_orbit_coupling_eV": 1.75, "spin_orbit_coupling_included": false, "bare_ionisation_energy_eV": 9.77, "bare_electron_affinity_eV": 6.94}, "film": {"formula": "CdSe", "space_group": "P6_3mc", "lattice_lengths_A": [4.328, 4.328, 7.049], "face": "(10-10)", "cells_in_the_ending": 1, "outer_planes_before_relaxing": "CdSe, CdSe at 1.2 Å", "on_the_relaxed_bare_face": "each element's outermost atom lies at a depth of 0.0 Å for Se and 0.9 Å for Cd", "note": "The lattice lengths are the unstrained crystal's, and the bare levels the strained film's.", "hse06_gap_eV": 1.46, "r2scan_rvv10_gap_without_spin_orbit_coupling_eV": 1.08, "spin_orbit_coupling_included": true, "bare_ionisation_energy_eV": 6.21, "bare_electron_affinity_eV": 4.76}, "fit": "3 cells of CdSe(10-10) on 4 of V₂O₅(001), with [0001] along [010], in 88.7 Å² and 240 atoms; the film is strained by +0.7% and −3.8% in the plane and +1.8% along its normal", "values": {"valence_offset_eV": 2.22, "conduction_offset_eV": 0.84, "work_of_separation_J_per_m2": 0.25, "shortest_distance_across_A": 2.36, "interface_dipole_eV": -1.34, "alignment": "staggered (type II), with the lower conduction edge in V₂O₅ and the higher valence edge in CdSe"}, "standard_errors": {}, "definitions": {"valence_offset_eV": "The film's valence edge less the substrate's.", "conduction_offset_eV": "The film's conduction edge less the substrate's.", "work_of_separation_J_per_m2": "The energy to part the interface into two relaxed slabs, with the film still strained.", "shortest_distance_across_A": "The shortest distance between an atom of the substrate and one of the film.", "interface_dipole_eV": "How far joining raises the film's levels against the substrate's, from where a common vacuum level puts them."}, "search": ["the learned potential PET-MAD, with D3's dispersion, relaxed 32 placings, and has a work of separation of 0.37 J/m² for this one", "V₂O₅ ends, before relaxing and in one cell of its face, in O, VO at 1.5 Å, O₂ at 2.2 Å, V at 2.8 Å", "CdSe ends, before relaxing and in one cell of its face, in CdSe, CdSe at 1.2 Å"], "other_endings": [], "bonding": "shortest distance across 2.36 Å (Cd–O, the film's atom first); contacts within 1.17 times their covalent radii and 0.7 Å of both atoms' shortest: Cd–O 1.1 per nm² at 2.36 Å", "structure": {"cell_A": [[7.098, 0.0, 0.0], [0.0, 12.496, 0.0], [0.0, 0.0, 57.6]], "symbols": "O O V O O V O O V O O V O O O O V O O V O O V O O V O O O O V O O V O O V O O V O O O O V O O V O O V O O V O O O O V O O V O O V O O V O O O O V O O V O O V O O V O O O O V O O V O O V O O V O O O O V O O V O O V O O V O O O O V O O V O O V O O V O O O O V O O V O O V O O V O O O O V O O V O O V O O V O O O O V O O V O O V O O V O O Cd Se Cd Se Cd Se Cd Se Cd Se Cd Se Cd Se Cd Se Cd Se Cd Se Cd Se Cd Se Cd Se Cd Se Cd Se Cd Se Cd Se Cd Se Cd Se Cd Se Cd Se Cd Se Cd Se Cd Se Cd Se Cd Se Cd Se Cd Se Cd Se Cd Se Cd Se Cd Se Cd Se Cd Se Cd Se Cd Se", "substrate_atoms": 168, "positions_from_the_learned_potential_A": [[2.66, 1.88, 7.12], [2.66, 5.88, 8.51], [2.66, 1.48, 8.63], [0.89, 1.51, 9.24], [2.66, 3.38, 9.37], [2.66, 4.91, 9.93], [0.88, 5.21, 10.39], [2.66, 0.82, 10.87], [0.88, 1.13, 11.31], [0.89, 2.66, 11.84], [2.66, 4.53, 12.02], [0.88, 4.57, 12.62], [0.89, 0.15, 12.75], [2.66, 1.95, 14.12], [0.89, 4.15, 14.13], [2.66, 5.95, 15.5], [2.66, 1.55, 15.64], [0.89, 1.56, 16.24], [2.66, 3.43, 16.4], [2.66, 4.97, 16.93], [0.89, 5.29, 17.4], [2.66, 0.85, 17.84], [0.89, 1.16, 18.31], [0.89, 2.71, 18.84], [2.66, 4.58, 19.0], [0.89, 4.58, 19.6], [0.89, 0.19, 19.74], [2.66, 1.99, 21.11], [0.89, 4.18, 21.12], [2.66, 6.01, 22.51], [2.66, 1.62, 22.63], [0.88, 1.64, 23.25], [2.66, 3.5, 23.39], [2.66, 5.03, 23.92], [0.88, 5.34, 24.41], [2.66, 0.99, 24.87], [0.89, 1.3, 25.28], [0.88, 2.8, 25.88], [2.65, 4.67, 25.96], [0.88, 4.76, 26.61], [0.92, 0.3, 26.76], [1.02, 4.31, 28.13], [2.66, 8.13, 7.12], [2.66, 12.13, 8.51], [2.66, 7.73, 8.63], [0.89, 7.76, 9.24], [2.66, 9.63, 9.37], [2.66, 11.16, 9.93], [0.88, 11.46, 10.39], [2.66, 7.07, 10.87], [0.88, 7.38, 11.31], [0.89, 8.91, 11.84], [2.66, 10.78, 12.02], [0.88, 10.82, 12.62], [0.89, 6.4, 12.75], [2.66, 8.2, 14.12], [0.89, 10.4, 14.13], [2.66, 12.2, 15.5], [2.66, 7.8, 15.64], [0.89, 7.81, 16.24], [2.66, 9.67, 16.4], [2.66, 11.22, 16.93], [0.89, 11.54, 17.4], [2.66, 7.1, 17.84], [0.89, 7.41, 18.31], [0.89, 8.96, 18.84], [2.66, 10.83, 19.0], [0.89, 10.83, 19.6], [0.89, 6.44, 19.74], [2.66, 8.24, 21.11], [0.89, 10.43, 21.12], [2.65, 12.28, 22.51], [2.66, 7.85, 22.62], [0.88, 7.88, 23.24], [2.67, 9.74, 23.36], [2.67, 11.27, 23.9], [0.88, 11.58, 24.4], [2.66, 7.21, 24.86], [0.89, 7.53, 25.27], [0.89, 9.04, 25.81], [2.66, 10.93, 25.89], [0.9, 11.01, 26.54], [0.93, 6.55, 26.77], [1.15, 10.5, 28.03], [6.21, 1.88, 7.12], [6.21, 5.88, 8.51], [6.21, 1.48, 8.63], [4.43, 1.51, 9.24], [6.21, 3.38, 9.37], [6.21, 4.91, 9.93], [4.43, 5.21, 10.39], [6.21, 0.82, 10.87], [4.43, 1.13, 11.31], [4.43, 2.66, 11.84], [6.21, 4.53, 12.02], [4.43, 4.57, 12.62], [4.44, 0.15, 12.75], [6.21, 1.95, 14.12], [4.44, 4.15, 14.13], [6.21, 5.95, 15.5], [6.21, 1.55, 15.64], [4.44, 1.56, 16.24], [6.21, 3.43, 16.4], [6.21, 4.97, 16.93], [4.44, 5.29, 17.4], [6.21, 0.85, 17.84], [4.44, 1.16, 18.31], [4.44, 2.71, 18.84], [6.21, 4.58, 19.0], [4.44, 4.58, 19.6], [4.44, 0.19, 19.74], [6.21, 1.99, 21.11], [4.44, 4.18, 21.12], [6.22, 6.01, 22.52], [6.21, 1.62, 22.63], [4.44, 1.64, 23.25], [6.21, 3.5, 23.41], [6.21, 5.04, 23.93], [4.44, 5.34, 24.4], [6.21, 0.96, 24.89], [4.44, 1.28, 25.31], [4.45, 2.79, 25.89], [6.21, 4.68, 26.07], [4.39, 4.74, 26.6], [4.42, 0.29, 26.75], [4.23, 4.35, 28.11], [6.21, 8.13, 7.12], [6.21, 12.13, 8.51], [6.21, 7.73, 8.63], [4.43, 7.76, 9.24], [6.21, 9.63, 9.37], [6.21, 11.16, 9.93], [4.43, 11.46, 10.39], [6.21, 7.07, 10.87], [4.43, 7.38, 11.31], [4.43, 8.91, 11.84], [6.21, 10.78, 12.02], [4.43, 10.82, 12.62], [4.44, 6.4, 12.75], [6.21, 8.2, 14.12], [4.44, 10.4, 14.13], [6.21, 12.2, 15.5], [6.21, 7.8, 15.64], [4.44, 7.81, 16.24], [6.21, 9.67, 16.4], [6.21, 11.22, 16.93], [4.44, 11.54, 17.4], [6.21, 7.1, 17.84], [4.44, 7.41, 18.31], [4.44, 8.96, 18.84], [6.21, 10.83, 19.0], [4.44, 10.83, 19.6], [4.44, 6.44, 19.74], [6.21, 8.24, 21.11], [4.44, 10.43, 21.12], [6.22, 12.27, 22.51], [6.21, 7.86, 22.62], [4.44, 7.87, 23.24], [6.21, 9.75, 23.39], [6.21, 11.29, 23.92], [4.45, 11.59, 24.38], [6.21, 7.19, 24.89], [4.44, 7.52, 25.28], [4.44, 9.05, 25.83], [6.22, 10.91, 26.07], [4.39, 10.97, 26.57], [4.4, 6.56, 26.74], [4.16, 10.5, 28.05], [4.72, 2.4, 49.58], [2.38, 2.4, 50.48], [1.71, 0.32, 49.05], [6.1, 0.31, 48.87], [5.22, 4.48, 46.37], [2.57, 4.49, 46.5], [1.72, 2.4, 45.14], [6.17, 2.4, 45.1], [5.27, 2.4, 42.61], [2.62, 2.4, 42.65], [1.72, 0.32, 41.32], [6.17, 0.32, 41.29], [5.27, 4.48, 38.8], [2.62, 4.49, 38.84], [1.72, 2.4, 37.51], [6.17, 2.4, 37.47], [5.27, 2.4, 34.99], [2.62, 2.4, 35.02], [1.76, 0.33, 33.63], [6.2, 0.33, 33.74], [5.33, 4.46, 30.91], [2.65, 4.47, 31.29], [1.31, 2.54, 30.18], [5.97, 2.3, 29.64], [4.72, 6.56, 49.58], [2.38, 6.56, 50.48], [1.71, 4.48, 49.05], [6.1, 4.48, 48.87], [5.22, 8.64, 46.37], [2.57, 8.65, 46.5], [1.72, 6.57, 45.14], [6.17, 6.56, 45.1], [5.27, 6.56, 42.61], [2.62, 6.57, 42.65], [1.72, 4.49, 41.32], [6.17, 4.48, 41.29], [5.27, 8.64, 38.8], [2.62, 8.65, 38.84], [1.72, 6.57, 37.51], [6.17, 6.56, 37.47], [5.27, 6.56, 34.99], [2.62, 6.57, 35.02], [1.64, 4.48, 33.72], [6.1, 4.48, 33.58], [5.33, 8.54, 31.22], [2.65, 8.57, 31.22], [1.34, 6.49, 30.31], [6.02, 6.62, 29.65], [4.72, 10.73, 49.58], [2.38, 10.73, 50.48], [1.71, 8.65, 49.05], [6.1, 8.64, 48.87], [5.22, 0.31, 46.37], [2.57, 0.32, 46.5], [1.72, 10.73, 45.14], [6.17, 10.73, 45.1], [5.27, 10.73, 42.61], [2.62, 10.73, 42.65], [1.72, 8.65, 41.32], [6.17, 8.65, 41.29], [5.27, 0.31, 38.8], [2.62, 0.32, 38.84], [1.72, 10.73, 37.51], [6.17, 10.73, 37.47], [5.27, 10.73, 34.99], [2.62, 10.73, 35.02], [1.74, 8.64, 33.67], [6.19, 8.63, 33.73], [5.28, 0.44, 31.27], [2.61, 0.43, 31.16], [1.5, 10.72, 30.32], [6.06, 10.75, 30.18]], "relaxed_positions_A": [[2.66, 1.88, 7.12], [2.66, 5.88, 8.51], [2.66, 1.48, 8.63], [0.89, 1.51, 9.24], [2.66, 3.38, 9.37], [2.66, 4.91, 9.93], [0.88, 5.21, 10.39], [2.66, 0.82, 10.87], [0.88, 1.13, 11.31], [0.89, 2.66, 11.84], [2.66, 4.53, 12.02], [0.88, 4.57, 12.62], [0.89, 0.15, 12.75], [2.66, 1.95, 14.12], [0.89, 4.15, 14.13], [2.66, 5.95, 15.5], [2.66, 1.55, 15.64], [0.89, 1.56, 16.24], [2.66, 3.43, 16.4], [2.66, 4.97, 16.93], [0.89, 5.29, 17.4], [2.66, 0.85, 17.84], [0.89, 1.16, 18.31], [0.89, 2.71, 18.84], [2.66, 4.58, 19.0], [0.89, 4.58, 19.6], [0.89, 0.19, 19.74], [2.66, 1.99, 21.11], [0.89, 4.18, 21.12], [2.65, 6.01, 22.5], [2.66, 1.62, 22.63], [0.88, 1.63, 23.24], [2.66, 3.49, 23.38], [2.66, 5.03, 23.92], [0.88, 5.34, 24.41], [2.66, 0.95, 24.85], [0.88, 1.26, 25.3], [0.87, 2.78, 25.88], [2.65, 4.65, 25.96], [0.88, 4.7, 26.6], [0.91, 0.27, 26.75], [1.01, 4.29, 28.13], [2.66, 8.13, 7.12], [2.66, 12.13, 8.51], [2.66, 7.73, 8.63], [0.89, 7.76, 9.24], [2.66, 9.63, 9.37], [2.66, 11.16, 9.93], [0.88, 11.46, 10.39], [2.66, 7.07, 10.87], [0.88, 7.38, 11.31], [0.89, 8.91, 11.84], [2.66, 10.78, 12.02], [0.88, 10.82, 12.62], [0.89, 6.4, 12.75], [2.66, 8.2, 14.12], [0.89, 10.4, 14.13], [2.66, 12.2, 15.5], [2.66, 7.8, 15.64], [0.89, 7.81, 16.24], [2.66, 9.67, 16.4], [2.66, 11.22, 16.93], [0.89, 11.54, 17.4], [2.66, 7.1, 17.84], [0.89, 7.41, 18.31], [0.89, 8.96, 18.84], [2.66, 10.83, 19.0], [0.89, 10.83, 19.6], [0.89, 6.44, 19.74], [2.66, 8.24, 21.11], [0.89, 10.43, 21.12], [2.65, 12.27, 22.5], [2.66, 7.86, 22.62], [0.88, 7.87, 23.23], [2.66, 9.74, 23.36], [2.66, 11.27, 23.9], [0.88, 11.59, 24.41], [2.65, 7.18, 24.83], [0.89, 7.49, 25.29], [0.88, 9.02, 25.82], [2.66, 10.9, 25.91], [0.9, 10.95, 26.55], [0.91, 6.53, 26.75], [1.13, 10.47, 28.05], [6.21, 1.88, 7.12], [6.21, 5.88, 8.51], [6.21, 1.48, 8.63], [4.43, 1.51, 9.24], [6.21, 3.38, 9.37], [6.21, 4.91, 9.93], [4.43, 5.21, 10.39], [6.21, 0.82, 10.87], [4.43, 1.13, 11.31], [4.43, 2.66, 11.84], [6.21, 4.53, 12.02], [4.43, 4.57, 12.62], [4.44, 0.15, 12.75], [6.21, 1.95, 14.12], [4.44, 4.15, 14.13], [6.21, 5.95, 15.5], [6.21, 1.55, 15.64], [4.44, 1.56, 16.24], [6.21, 3.43, 16.4], [6.21, 4.97, 16.93], [4.44, 5.29, 17.4], [6.21, 0.85, 17.84], [4.44, 1.16, 18.31], [4.44, 2.71, 18.84], [6.21, 4.58, 19.0], [4.44, 4.58, 19.6], [4.44, 0.19, 19.74], [6.21, 1.99, 21.11], [4.44, 4.18, 21.12], [6.21, 6.0, 22.51], [6.21, 1.63, 22.63], [4.44, 1.63, 23.24], [6.21, 3.5, 23.4], [6.2, 5.04, 23.92], [4.43, 5.34, 24.4], [6.21, 0.93, 24.87], [4.43, 1.25, 25.32], [4.44, 2.77, 25.88], [6.21, 4.66, 26.06], [4.4, 4.68, 26.59], [4.41, 0.26, 26.74], [4.25, 4.31, 28.11], [6.21, 8.13, 7.12], [6.21, 12.13, 8.51], [6.21, 7.73, 8.63], [4.43, 7.76, 9.24], [6.21, 9.63, 9.37], [6.21, 11.16, 9.93], [4.43, 11.46, 10.39], [6.21, 7.07, 10.87], [4.43, 7.38, 11.31], [4.43, 8.91, 11.84], [6.21, 10.78, 12.02], [4.43, 10.82, 12.62], [4.44, 6.4, 12.75], [6.21, 8.2, 14.12], [4.44, 10.4, 14.13], [6.21, 12.2, 15.5], [6.21, 7.8, 15.64], [4.44, 7.81, 16.24], [6.21, 9.67, 16.4], [6.21, 11.22, 16.93], [4.44, 11.54, 17.4], [6.21, 7.1, 17.84], [4.44, 7.41, 18.31], [4.44, 8.96, 18.84], [6.21, 10.83, 19.0], [4.44, 10.83, 19.6], [4.44, 6.44, 19.74], [6.21, 8.24, 21.11], [4.44, 10.43, 21.12], [6.22, 12.26, 22.51], [6.21, 7.87, 22.63], [4.44, 7.87, 23.22], [6.21, 9.75, 23.39], [6.21, 11.29, 23.92], [4.44, 11.6, 24.39], [6.21, 7.16, 24.86], [4.43, 7.49, 25.29], [4.44, 9.03, 25.83], [6.21, 10.89, 26.06], [4.4, 10.91, 26.58], [4.4, 6.53, 26.73], [4.19, 10.46, 28.06], [4.75, 2.38, 49.61], [2.4, 2.39, 50.5], [1.73, 0.3, 49.07], [6.12, 0.3, 48.9], [5.24, 4.47, 46.4], [2.6, 4.47, 46.53], [1.74, 2.39, 45.17], [6.19, 2.39, 45.13], [5.29, 2.39, 42.64], [2.64, 2.39, 42.68], [1.74, 0.31, 41.35], [6.19, 0.3, 41.31], [5.29, 4.47, 38.83], [2.64, 4.47, 38.87], [1.74, 2.39, 37.54], [6.19, 2.39, 37.5], [5.29, 2.39, 35.01], [2.64, 2.39, 35.05], [1.77, 0.31, 33.69], [6.22, 0.32, 33.74], [5.36, 4.45, 30.97], [2.67, 4.47, 31.31], [1.32, 2.51, 30.28], [6.0, 2.3, 29.61], [4.75, 6.55, 49.61], [2.4, 6.55, 50.5], [1.73, 4.47, 49.07], [6.12, 4.47, 48.9], [5.24, 8.63, 46.4], [2.6, 8.64, 46.53], [1.74, 6.56, 45.17], [6.19, 6.55, 45.13], [5.29, 6.55, 42.64], [2.64, 6.56, 42.68], [1.74, 4.47, 41.35], [6.19, 4.47, 41.31], [5.29, 8.63, 38.83], [2.64, 8.64, 38.87], [1.74, 6.56, 37.54], [6.19, 6.55, 37.5], [5.29, 6.55, 35.01], [2.64, 6.56, 35.05], [1.66, 4.47, 33.77], [6.13, 4.47, 33.59], [5.33, 8.5, 31.24], [2.66, 8.56, 31.24], [1.34, 6.48, 30.35], [6.03, 6.6, 29.63], [4.75, 10.72, 49.61], [2.4, 10.72, 50.5], [1.73, 8.64, 49.07], [6.12, 8.63, 48.9], [5.24, 0.3, 46.4], [2.6, 0.31, 46.53], [1.74, 10.72, 45.17], [6.19, 10.72, 45.13], [5.29, 10.72, 42.64], [2.64, 10.72, 42.68], [1.74, 8.64, 41.35], [6.19, 8.64, 41.31], [5.29, 0.3, 38.83], [2.64, 0.31, 38.87], [1.74, 10.72, 37.54], [6.19, 10.72, 37.5], [5.29, 10.72, 35.01], [2.64, 10.72, 35.05], [1.75, 8.64, 33.72], [6.21, 8.62, 33.73], [5.29, 0.47, 31.28], [2.63, 0.41, 31.2], [1.51, 10.71, 30.37], [6.06, 10.75, 30.21]], "largest_force_eV_per_A": 0.016}, "run_times": ["structure search with the learned potential PET-MAD and D3 (240 atoms): 444 s on 16 vCPUs (Intel Xeon).", "r²SCAN+rVV10 potentials and edges of a bulk crystal in our DFT code, 2 runs (4 to 14 atoms): 6 s each on 16 vCPUs (AMD EPYC).", "HSE06 band edges of a bulk crystal in our DFT code, 2 runs (4 to 14 atoms): 11 to 26 s each on 16 vCPUs (AMD EPYC, Intel Xeon).", "r²SCAN+rVV10 relaxation of a slab in our DFT code, 3 runs (72 to 240 atoms): 45 to 1,005 s each on 16 vCPUs (AMD EPYC).", "r²SCAN+rVV10 single point of a slab in our DFT code, 3 runs (72 to 240 atoms): 51 to 722 s each on 16 vCPUs (AMD EPYC, Intel Xeon)."]}